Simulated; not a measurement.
{"material": "amorphous Sb₁₃Ge₁₂As₆Se₆₉", "family": "chalcogenide glasses", "design": {"Ge": 12, "As": 6, "Sb": 13, "Si": 0, "Ga": 0, "chalcogens": {"Se": 100}}, "nominal_atomic_percent": {"Sb": 13, "Ge": 12, "As": 6, "Se": 69.0}, "method": "One small cell of this glass, which a learned potential quenched from the melt. r²SCAN-D3 in the DFT code relaxed the atoms without spin, in a cell whose volume the potential had set, and HSE06 was run on the result. A gap lies between a cell's highest filled and lowest empty levels at Γ. The gap without tail states leaves about four orbitals per hundred atoms out of each band. The formation energy is from the elements' crystals, with no correction. The quench is many orders of magnitude faster than any real melt's, and the glass has no hydrogen or pores, so a deposited film may be denser or lighter. This composition may crystallise or unmix when it is really melted. In tests r²SCAN-D3 lowered the potential's resting cells by 20 to 75 meV/atom, so the potential's structures are approximate.", "check_against_measurements": "None of these values has been checked against measurements.", "atoms_in_the_cell": {"As": 5, "Ge": 9, "Sb": 11, "Se": 56}, "shows_crystalline_order": false, "formation_energy_ev_per_atom": -0.13, "relaxation": {"converged": true, "steps": 40, "energy_change_ev": -3.033, "largest_force_left_ev_per_angstrom": 0.056}, "structure_from_the_learned_potential": {"cubic_cell_side_angstrom": 13.621, "positions_angstrom": {"As": [[8.149, 0.618, 12.68], [4.366, 9.522, 8.786], [6.498, 13.494, 5.81], [7.995, 7.708, 0.203], [0.878, 12.776, 12.329]], "Ge": [[2.708, 8.571, 3.26], [3.208, 0.336, 6.354], [7.383, 0.631, 2.166], [6.585, 3.816, 11.137], [3.072, 4.895, 3.291], [0.279, 9.553, 11.214], [12.215, 1.02, 10.32], [11.841, 7.247, 12.928], [12.673, 3.72, 11.858]], "Sb": [[13.169, 9.718, 1.617], [11.164, 11.674, 8.255], [7.579, 10.25, 6.843], [3.222, 12.647, 2.832], [8.953, 3.756, 8.806], [3.689, 5.894, 6.427], [1.194, 2.135, 0.704], [9.906, 3.368, 2.477], [6.681, 8.691, 3.301], [5.462, 5.059, 0.372], [2.54, 2.177, 9.003]], "Se": [[11.569, 7.656, 1.608], [6.453, 12.148, 10.339], [8.166, 11.941, 11.947], [11.283, 11.263, 2.6], [4.35, 3.834, 8.182], [0.225, 9.322, 8.838], [10.866, 5.14, 12.438], [7.728, 6.495, 2.29], [11.388, 4.676, 6.059], [0.843, 13.109, 2.053], [1.583, 5.087, 5.116], [9.439, 0.131, 1.112], [7.561, 3.405, 6.637], [7.409, 2.787, 3.114], [10.535, 8.789, 11.648], [5.455, 10.077, 10.87], [3.359, 7.641, 9.97], [5.163, 5.103, 4.418], [2.67, 11.911, 5.309], [1.471, 7.287, 8.644], [4.034, 0.061, 8.55], [12.082, 1.532, 12.686], [11.166, 1.505, 3.816], [7.11, 1.808, 10.075], [2.733, 0.634, 12.627], [0.488, 7.454, 12.306], [2.172, 10.777, 11.913], [7.792, 9.878, 1.257], [6.006, 0.588, 0.22], [4.868, 1.462, 5.044], [5.778, 7.424, 12.929], [8.616, 8.731, 5.006], [10.247, 12.4, 5.901], [9.986, 5.307, 4.266], [6.917, 12.429, 3.664], [10.367, 5.848, 7.778], [0.511, 9.059, 3.95], [13.173, 2.708, 4.057], [3.925, 8.542, 5.265], [12.67, 3.235, 9.513], [3.601, 10.249, 1.801], [6.208, 8.274, 7.894], [11.732, 10.846, 4.854], [11.926, 10.686, 11.979], [2.704, 6.681, 1.756], [1.347, 1.731, 6.724], [1.193, 4.252, 12.63], [8.463, 1.266, 6.249], [3.339, 2.828, 2.105], [7.329, 5.556, 9.719], [0.405, 13.157, 9.932], [10.189, 0.172, 9.461], [13.254, 4.029, 2.145], [4.352, 4.026, 11.844], [9.381, 9.837, 8.678], [7.748, 4.088, 13.184]]}}, "structure_relaxed_by_dft": {"cubic_cell_side_angstrom": 13.621, "positions_angstrom": {"As": [[7.951, 1.087, 12.385], [4.919, 9.756, 8.813], [6.104, 13.251, 5.868], [8.076, 7.667, 0.342], [0.517, 12.581, 12.446]], "Ge": [[2.704, 8.425, 3.501], [3.089, 0.166, 6.577], [7.41, 0.351, 2.054], [6.438, 4.088, 11.335], [2.854, 4.764, 3.479], [0.231, 9.37, 11.044], [12.536, 1.03, 9.838], [11.708, 7.053, 12.695], [12.596, 3.536, 11.767]], "Sb": [[0.101, 9.001, 1.464], [11.954, 11.987, 7.15], [8.182, 10.729, 7.132], [2.778, 12.471, 3.072], [9.01, 3.904, 8.708], [4.034, 5.793, 6.465], [0.505, 2.135, 1.279], [9.853, 2.62, 1.98], [6.743, 9.243, 3.059], [5.338, 5.307, 0.652], [2.621, 2.026, 9.278]], "Se": [[11.52, 7.54, 1.372], [7.129, 12.262, 9.778], [8.813, 12.665, 11.328], [12.75, 11.505, 1.56], [4.072, 3.953, 8.538], [0.758, 9.317, 8.693], [10.738, 4.93, 12.199], [7.532, 6.736, 2.533], [11.097, 5.885, 5.782], [0.179, 12.404, 3.434], [1.689, 5.25, 5.471], [9.718, 0.057, 1.517], [7.269, 3.082, 6.931], [7.429, 2.547, 2.974], [10.425, 8.49, 11.294], [5.767, 10.634, 10.886], [4.013, 7.868, 10.012], [5.068, 4.714, 4.29], [2.739, 11.689, 5.591], [2.085, 7.382, 8.725], [4.122, 13.476, 8.649], [11.646, 1.363, 12.061], [10.414, 2.471, 4.586], [6.737, 1.871, 10.467], [2.191, 0.246, 13.481], [0.32, 7.14, 11.87], [1.917, 10.64, 12.116], [8.22, 9.99, 1.059], [6.105, 0.227, 0.09], [4.66, 1.398, 5.254], [5.778, 7.656, 13.201], [8.778, 9.151, 4.918], [10.441, 12.506, 5.047], [9.585, 4.972, 4.35], [6.647, 12.341, 3.595], [9.851, 6.24, 7.747], [0.402, 8.692, 4.023], [12.707, 2.935, 4.716], [4.256, 8.4, 5.196], [13.121, 3.34, 9.44], [3.225, 10.158, 1.914], [6.927, 8.646, 7.967], [10.523, 10.475, 3.91], [11.777, 10.339, 11.775], [2.627, 6.556, 1.898], [1.259, 1.553, 7.046], [0.84, 3.997, 13.099], [8.032, 0.859, 6.607], [2.806, 2.623, 2.388], [7.328, 5.584, 9.715], [0.622, 13.053, 9.95], [10.89, 0.495, 8.235], [13.003, 4.232, 2.805], [4.227, 4.496, 11.983], [10.469, 10.088, 8.112], [7.624, 4.299, 13.378]]}}, "run_times": ["a learned potential's quench at 0.5 K/ps in LAMMPS, 4 melts to a run, 4 runs (400 atoms): 7,267 to 7,299 s each on 4 vCPUs (AMD EPYC).", "a learned potential's quench of 6 small cells in LAMMPS (83 atoms): 319 s on 4 vCPUs (AMD EPYC).", "r²SCAN-D3 relaxation, 6 runs (79 to 83 atoms): 267 to 643 s each on 16 vCPUs (AMD EPYC, Intel Xeon).", "r²SCAN-D3 single point, 6 runs (79 to 83 atoms): 8 to 34 s each on 16 vCPUs (AMD EPYC, Intel Xeon).", "HSE06 single point, 6 runs (79 to 83 atoms): 30 to 49 s each on 16 vCPUs (AMD EPYC, Intel Xeon)."]}